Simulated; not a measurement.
{"material": "Fm-3m DyH₂(111) on P6₃/mmc MoTe₂(0001)", "family": "metals on semiconductors and insulators", "design": {"substrate": "MoTe2", "film": "DyH2", "fit": 1}, "method": "One abrupt interface between two stoichiometric slabs in vacuum, at 0 K, with the film strained to the substrate. Indices are on the axes of each space group's standard setting. Each crystal was relaxed beforehand in r²SCAN+rVV10 in VASP. The learned potential PET-MAD ranked its faces and endings, and with D3 chose the arrangement, and but for magnetic metals and some other magnets set the film's thinning and inner displacements and each slab's far face, which DFT holds as they are. r²SCAN+rVV10 in our DFT code (PAW, 480 eV, dipole correction) relaxed up to 6 Å on each side of the interface, and the same atoms of each slab alone, for up to three pairs of endings. The values are those of the pair with the highest work of separation less the cost of its two cuts, which is the potential's less what the bare slabs gain in DFT. Band edges are those of the unstrained bulk crystals in HSE06, plus any spin–orbit shift from r²SCAN in VASP, lined up by the atoms' potentials in each slab's middle, and followed to the interface along any field there.", "check_against_measurements": {"summary": "The barriers were compared with published measurements on 249 pairs, whatever face was measured and with a pair's two barriers related by its measured gap, and were 0.45 eV off for electrons and 0.53 for holes (root mean square), with the largest misses on wide gaps. Their differences between two substrates under one metal beat predicting none, though for electrons only narrowly without the gaps of over 5 eV, but those between two metals on one substrate didn't: they were 0.44 eV off against 0.38, though 70% of those measured at 0.2 eV or more had the right sign. The works were compared with those of 62 pairs, mostly from liquid drops on ceramics or glass and then raised by 28% (the median by which the solid metals' calculated surface energies exceed their liquids' measured surface tensions), and were 0.76 J/m² too high on average, most of all on nitrides, SiC and diamond, and their differences were worse than predicting none (1.04 against 0.54 J/m²). The dipole is unchecked. Where two metals' barriers were calculated to differ by 0.65 eV or more, the measured difference was typically a third of that, so a ranking of metals is the calculation's, and may not hold in real contacts. The 25 electron barriers that were calculated at 0.6 eV or less, with 1.5 eV or more for holes, were 0.5 eV too low on average. About a fifth of the library was added after this comparison: most of its magnets, ordered alloys and semimetals, every crystal of over 24 atoms, and those with Pr, Nd or a noble gas. Eleven electron barriers with those metals, seven of them Cr's, were then 0.77 eV off, or 0.43 without Cr on BN, which was 2.2 eV too low. Three more were stopped unfinished.", "properties": {"electron barrier": {"bar": "missed, with an error in a change of substrate of 0.63 eV, against a bar of 0.40 and 1.31 for predicting no change", "least_change_taken_as_resolved": "0.65 eV"}, "hole barrier": {"bar": "missed, with an error in a change of substrate of 0.80 eV, against a bar of 0.40 and 1.71 for predicting no change", "least_change_taken_as_resolved": "0.8 eV"}}, "failed": {"a barrier's change between two metals on one substrate": "an error of 0.44 eV, against a bar of 0.40 and 0.38 for predicting no change", "work of separation": "an error in a change of 1.04 J/m², against a bar of 0.45 and 0.54 for predicting no change"}}, "known_limit": "Against measurements of liquid metals on crystals with a gap, this method's works of separation did worse than predicting no change. They are those of ideal, clean faces, and can be many times the measured ones, above all on diamond, SiC and nitrides. Where our DFT code holds a lanthanide's 4f shell in the core, it uses pslibrary's PAW files with an added f projector. That projector was set by agreement with VASP, so a repeat in VASP isn't wholly independent.", "warnings": ["The 4f electrons of Dy are held in the core, as for a trivalent atom, by pslibrary's PAW files with an added f projector that was set by agreement with VASP.", "Nothing tests how far the two crystals would react in time, or whether this interface could be grown. Other faces, endings or oxygen contents can give very different values."], "substrate": {"formula": "MoTe2", "space_group": "P6_3/mmc", "lattice_lengths_A": [3.546, 3.546, 14.239], "face": "(0001)", "cells_in_the_ending": 1, "outer_planes_before_relaxing": "Te, Mo at 1.8 Å", "on_the_relaxed_bare_face": "each element's outermost atom lies at a depth of 0.0 Å for Te and 1.8 Å for Mo", "hse06_gap_eV": 1.21, "r2scan_rvv10_gap_without_spin_orbit_coupling_eV": 0.9, "spin_orbit_coupling_included": true, "bare_ionisation_energy_eV": 5.14, "bare_electron_affinity_eV": 3.93}, "film": {"formula": "DyH2", "space_group": "Fm-3m", "lattice_lengths_A": [5.168, 5.168, 5.168], "face": "(111)", "cells_in_the_ending": 1, "outer_planes_before_relaxing": "H, Dy at 0.7 Å, H at 1.5 Å, H at 3.0 Å", "on_the_relaxed_bare_face": "each element's outermost atom lies at a depth of 0.0 Å for H and 1.0 Å for Dy", "note": "The lattice lengths are the unstrained crystal's, and the bare levels the strained film's.", "bare_work_function_eV": 3.09}, "fit": "1 cell of DyH₂(111) on 1 of MoTe₂(0001), with [01-1] along [11-20], in 10.9 Å² and 24 atoms; the film is strained by −3.0% and −3.0% in the plane and +1.2% along its normal", "values": {"electron_barrier_eV": 0.26, "hole_barrier_eV": 0.94, "work_of_separation_J_per_m2": 0.72, "shortest_distance_across_A": 3.03, "interface_dipole_eV": -1.1}, "standard_errors": {}, "definitions": {"electron_barrier_eV": "The substrate's conduction edge less the Fermi level.", "hole_barrier_eV": "The Fermi level less the substrate's valence edge.", "work_of_separation_J_per_m2": "The energy to part the interface into two relaxed slabs, with the film still strained.", "shortest_distance_across_A": "The shortest distance between an atom of the substrate and one of the film.", "interface_dipole_eV": "How far joining raises the film's levels against the substrate's, from where a common vacuum level puts them."}, "search": ["the learned potential PET-MAD, with D3's dispersion, relaxed 32 placings, and has a work of separation of 1.10 J/m² for this one", "MoTe₂ ends, before relaxing and in one cell of its face, in Te, Mo at 1.8 Å", "DyH₂ ends, before relaxing and in one cell of its face, in H, Dy at 0.7 Å, H at 1.5 Å, H at 3.0 Å", "the potential has no spin, and was given Y in place of Dy"], "other_endings": [], "bonding": "shortest distance across 3.03 Å (H–Te, the film's atom first); contacts within 1.17 times their covalent radii and 0.7 Å of both atoms' shortest: Dy–Te 27.6 per nm² at 3.29–3.30 Å", "structure": {"cell_A": [[3.546, 0.0, 0.0], [-1.773, 3.071, 0.0], [0.0, 0.0, 51.2]], "symbols": "Te Mo Te Te Mo Te Te Mo Te Te Mo Te H Dy H H Dy H H Dy H H Dy H", "substrate_atoms": 12, "positions_from_the_learned_potential_A": [[1.77, 1.02, 6.84], [-0.01, 2.05, 8.63], [1.77, 1.02, 10.42], [0.0, 2.05, 13.9], [1.77, 1.02, 15.69], [0.0, 2.05, 17.49], [1.77, 1.02, 21.02], [0.0, 2.05, 22.81], [1.77, 1.02, 24.61], [0.03, 2.06, 28.11], [1.8, 1.03, 29.91], [0.03, 2.06, 31.72], [0.03, 2.07, 44.36], [1.81, 1.04, 43.39], [0.03, 0.01, 42.64], [1.81, 1.04, 41.2], [0.04, 0.02, 40.37], [0.03, 2.07, 39.58], [0.03, 0.02, 38.12], [0.03, 2.06, 37.35], [1.8, 1.04, 36.49], [0.03, 2.06, 35.12], [1.8, 1.04, 34.26], [0.03, 0.01, 34.05]], "relaxed_positions_A": [[1.77, 1.02, 6.84], [-0.01, 2.05, 8.63], [1.77, 1.02, 10.42], [0.0, 2.05, 13.9], [1.77, 1.02, 15.69], [0.0, 2.05, 17.49], [1.77, 1.02, 21.02], [0.0, 2.05, 22.81], [1.77, 1.02, 24.61], [0.03, 2.05, 28.12], [1.8, 1.03, 29.93], [0.03, 2.06, 31.71], [0.02, 2.07, 44.32], [1.8, 1.04, 43.34], [0.02, 0.01, 42.6], [1.8, 1.04, 41.15], [0.02, 0.01, 40.33], [0.02, 2.06, 39.53], [0.02, 0.01, 38.1], [0.03, 2.06, 37.34], [1.8, 1.04, 36.48], [0.02, 2.06, 35.11], [1.79, 1.04, 34.3], [0.02, 0.01, 33.95]], "largest_force_eV_per_A": 0.031}, "run_times": ["structure search with the learned potential PET-MAD and D3 (24 atoms): 84 s on 16 vCPUs (AMD EPYC).", "r²SCAN+rVV10 potentials and edges of a bulk crystal in our DFT code (6 atoms): 4 s on 16 vCPUs (AMD EPYC).", "HSE06 band edges of a bulk crystal in our DFT code (6 atoms): 31 s on 16 vCPUs (Intel Xeon).", "r²SCAN+rVV10 relaxation of a slab in our DFT code, 3 runs (12 to 24 atoms): 19 to 62 s each on 16 vCPUs (Intel Xeon).", "r²SCAN+rVV10 single point of a slab in our DFT code, 3 runs (12 to 24 atoms): 18 to 39 s each on 16 vCPUs (Intel Xeon)."]}